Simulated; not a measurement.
{"series": "Adsorption of compounds of W on bare GaN(10-10)", "what_changes": "the ligands", "about": "These values are gathered from the members' own records, and the series may have further members that aren't given here. A pair of members is compared in the methods that have both. The methods disagree on it if two put it in opposite orders, each by more than any stated margin, and it's otherwise too close to tell if one is within that margin. Signs are counted likewise. A percentage is null where the mean size is within the margin. Agreement between methods doesn't show that they're right.", "quantities": [{"quantity": "adsorption energy, in eV", "methods_and_checks": ["Plane-wave PAW DFT, with one adsorbate in a periodic slab's cell. A learned potential proposed the poses, r²SCAN+rVV10 relaxed the best, and the other functionals took its lowest structure, which they relaxed again on metals and left as it was elsewhere, so another form may be lower in them. Each value is for the lowest structure found in which the adsorbate stays whole, counted from the clean slab and the free adsorbate, and is negative for binding. A member that reacted in every start, or in effect in its lowest structure, is missing. Reactions weren't searched for and no barrier was calculated, so a member with no remark on a lower product may be only metastable too. Members can also differ in their cell, as each one's coverage shows, and unlike surfaces in their slab's thickness and in how fully they're ended."], "members": [{"member": "WCl5", "note": "1.0 per nm²; W bonded to the surface's N at 2.07 Å; the search also met a lower product of a reaction, at -4.64 eV in r²SCAN+rVV10; its class is unchecked against measurements", "r²SCAN+rVV10": -4.4, "rev-vdW-DF2": -3.89, "RPBE-D3": -3.78, "HSE06-D3": -4.8, "ωB97M-V": -4.61}, {"member": "WF6", "note": "1.0 per nm²; W bonded to the surface's N at 1.93 Å, with 1 W–F bond much stretched; its class is unchecked against measurements; its own record has a doubt", "r²SCAN+rVV10": -2.6, "rev-vdW-DF2": -2.0, "RPBE-D3": -1.73, "HSE06-D3": -2.56, "ωB97M-V": -2.65}, {"member": "W(CO)6", "note": "1.0 per nm²; C bonded to the surface's N at 1.38 Å; the search also met a lower product of a reaction, at -4.16 eV in r²SCAN+rVV10; its class is unchecked against measurements", "r²SCAN+rVV10": -2.23, "rev-vdW-DF2": -1.81, "RPBE-D3": -1.5, "HSE06-D3": -2.35, "ωB97M-V": -2.27}, {"member": "W(NtBu)2(NMe2)2", "note": "0.6 per nm²; W bonded to the surface's N at 2.15 Å; its class is unchecked against measurements", "r²SCAN+rVV10": -4.15, "rev-vdW-DF2": -3.52, "RPBE-D3": -3.67, "HSE06-D3": -4.49, "ωB97M-V": -4.51}], "agreement": {"margin": 0.05, "all methods": {"on_each_member's_sign": {"agree": 4, "disagree": 0}, "on_each_pair's_order": {"agree": 6, "disagree": 0}}, "rev-vdW-DF2 against r²SCAN+rVV10": {"on_each_member's_sign": {"agree": 4, "disagree": 0}, "on_each_pair's_order": {"agree": 6, "disagree": 0}, "mean_difference": 0.54, "mean_absolute_difference_as_percent_of_the_mean_size": 16.1, "mean_absolute_difference_in_changes_between_members_as_percent_of_their_mean_size": 8.9}, "RPBE-D3 against r²SCAN+rVV10": {"on_each_member's_sign": {"agree": 4, "disagree": 0}, "on_each_pair's_order": {"agree": 6, "disagree": 0}, "mean_difference": 0.675, "mean_absolute_difference_as_percent_of_the_mean_size": 20.2, "mean_absolute_difference_in_changes_between_members_as_percent_of_their_mean_size": 15.9}, "HSE06-D3 against r²SCAN+rVV10": {"on_each_member's_sign": {"agree": 4, "disagree": 0}, "on_each_pair's_order": {"agree": 6, "disagree": 0}, "mean_difference": -0.205, "mean_absolute_difference_as_percent_of_the_mean_size": 6.7, "mean_absolute_difference_in_changes_between_members_as_percent_of_their_mean_size": 19.1}, "ωB97M-V against r²SCAN+rVV10": {"on_each_member's_sign": {"agree": 4, "disagree": 0}, "on_each_pair's_order": {"agree": 6, "disagree": 0}, "mean_difference": -0.165, "mean_absolute_difference_as_percent_of_the_mean_size": 4.9, "mean_absolute_difference_in_changes_between_members_as_percent_of_their_mean_size": 13.9}}}]}